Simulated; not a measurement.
{"series": "Adsorption of EtOH on monoclinic ZrO₂(-111)", "what_changes": "how the surface is ended", "about": "These values are gathered from the members' own records, and the series may have further members that aren't given here. A pair of members is compared in the methods that have both. The methods disagree on it if two put it in opposite orders, each by more than any stated margin, and it's otherwise too close to tell if one is within that margin. Signs are counted likewise. A percentage is null where the mean size is within the margin. Agreement between methods doesn't show that they're right.", "quantities": [{"quantity": "adsorption energy, in eV", "methods_and_checks": ["Plane-wave PAW DFT, with one adsorbate in a periodic slab's cell. A learned potential proposed the poses, r²SCAN+rVV10 relaxed the best, and the other functionals took its lowest structure, which they relaxed again on metals and left as it was elsewhere, so another form may be lower in them. Each value is for the lowest structure found in which the adsorbate stays whole, counted from the clean slab and the free adsorbate, and is negative for binding. A member that reacted in every start, or in effect in its lowest structure, is missing. Reactions weren't searched for and no barrier was calculated, so a member with no remark on a lower product may be only metastable too. Members can also differ in their cell, as each one's coverage shows, and unlike surfaces in their slab's thickness and in how fully they're ended."], "members": [{"member": "bare monoclinic ZrO₂(-111)", "note": "0.8 per nm²; O bonded to the surface's Zr at 2.25 Å, hydrogen-bonded", "r²SCAN+rVV10": -1.5, "rev-vdW-DF2": -1.34, "RPBE-D3": -1.19, "HSE06-D3": -1.5, "ωB97M-V": -1.51}, {"member": "fluorinated monoclinic ZrO₂(-111), with 18.0 F per nm²", "note": "0.8 per nm²; O bonded to the surface's Zr at 2.26 Å, hydrogen-bonded, with 1 Zr–F bond of the slab opened; counted from a metastable form of the clean slab; its class is unchecked against measurements", "r²SCAN+rVV10": -1.39, "rev-vdW-DF2": -1.2, "RPBE-D3": -0.98, "HSE06-D3": -1.41, "ωB97M-V": -1.42}, {"member": "hydroxylated monoclinic ZrO₂(-111), with 4.5 bridging OH per nm²", "note": "0.8 per nm²; O bonded to the surface's Zr at 2.23 Å, hydrogen-bonded, with 1 Zr–O bond of the slab opened; its class is unchecked against measurements", "r²SCAN+rVV10": -1.38, "rev-vdW-DF2": -1.24, "RPBE-D3": -1.15, "HSE06-D3": -1.44, "ωB97M-V": -1.35}, {"member": "hydroxylated monoclinic ZrO₂(-111), with 2.3 terminal OH, 2.3 bridging OH and 2.3 H₂O per nm²", "note": "0.8 per nm²; O bonded to the surface's Zr at 2.31 Å; its class is unchecked against measurements", "r²SCAN+rVV10": -1.22, "rev-vdW-DF2": -1.05, "RPBE-D3": -0.95, "HSE06-D3": -1.18, "ωB97M-V": -1.24}], "agreement": {"margin": 0.05, "all methods": {"on_each_member's_sign": {"agree": 4, "disagree": 0}, "on_each_pair's_order": {"agree": 3, "disagree": 1, "too_close_to_tell": 2}}, "rev-vdW-DF2 against r²SCAN+rVV10": {"on_each_member's_sign": {"agree": 4, "disagree": 0}, "on_each_pair's_order": {"agree": 5, "disagree": 0, "too_close_to_tell": 1}, "mean_difference": 0.165, "mean_absolute_difference_as_percent_of_the_mean_size": 12.0, "mean_absolute_difference_in_changes_between_members_as_percent_of_their_mean_size": 18.8}, "RPBE-D3 against r²SCAN+rVV10": {"on_each_member's_sign": {"agree": 4, "disagree": 0}, "on_each_pair's_order": {"agree": 3, "disagree": 0, "too_close_to_tell": 3}, "mean_difference": 0.305, "mean_absolute_difference_as_percent_of_the_mean_size": 22.2, "mean_absolute_difference_in_changes_between_members_as_percent_of_their_mean_size": 68.2}, "HSE06-D3 against r²SCAN+rVV10": {"on_each_member's_sign": {"agree": 4, "disagree": 0}, "on_each_pair's_order": {"agree": 5, "disagree": 0, "too_close_to_tell": 1}, "mean_difference": -0.01, "mean_absolute_difference_as_percent_of_the_mean_size": 2.2, "mean_absolute_difference_in_changes_between_members_as_percent_of_their_mean_size": 37.6}, "ωB97M-V against r²SCAN+rVV10": {"on_each_member's_sign": {"agree": 4, "disagree": 0}, "on_each_pair's_order": {"agree": 5, "disagree": 0, "too_close_to_tell": 1}, "mean_difference": -0.0075, "mean_absolute_difference_as_percent_of_the_mean_size": 1.6, "mean_absolute_difference_in_changes_between_members_as_percent_of_their_mean_size": 22.4}}}]}